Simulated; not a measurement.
{"formula": "ScNi12", "space_group": "I4/mmm", "property": "Bader charges", "method": {"name": "r²SCAN, with Bader's analysis of the density", "program": "our DFT code", "known_error": "In our tests on over 100 crystals, our DFT code's and VASP's mean charges of an element differed by 0.01 e in the median, and by about 0.3 e at most, in perchlorates, where our DFT code's match a calculation with all the electrons."}, "notes": ["Sites are numbered by element in the order of the structure's list, and are given only where an element's atoms differ by 0.05 e or more.", "A Bader charge is not an oxidation state: in a salt it's usually smaller, and in an alloy it also counts how the atoms share the space.", "Our own script averages the atoms' charges, and gives any maximum of the density on a bond between two like atoms of a non-metal or metalloid to those atoms.", "Electrons between the atoms, as in an electride, count as an atom's unless the density has a maximum there.", "The remaining notes are on the crystal's structure and ground state.", "r²SCAN can give a metal moments that are too large, or that the real one lacks, and can choose the wrong order."], "structure": {"cell": {"a": 8.054, "c": 4.607}, "sites": [["Sc", "2a", 0, 0, 0], ["Ni", "8f", 0.25, 0.25, 0.25], ["Ni", "8i", 0.3535, 0, 0], ["Ni", "8j", 0.2823, 0.5, 0]], "relaxed_in": "r²SCAN", "starting_structure": "a guess, made by putting other elements into a structure that a learned potential had relaxed, and scaling its cell"}, "values": {"mean_charges_e": {"Sc": 1.71, "Ni": -0.14}, "charges_of_unlike_sites_e": {"Ni1": -0.18, "Ni2": -0.04, "Ni3": -0.21}, "mean_basin_volumes_Å3": {"Sc": 10.4, "Ni": 11.6}}, "ground_state": {"method": "r²SCAN", "program": "our DFT code", "energy_above_hull_meV_per_atom": 55, "magnetic_order": "ferromagnetic"}, "run_times": {"this_property": ["Our DFT code, r²SCAN single point with Bader charges (13 atoms, 648 k-points, spin-polarised): 67 s on 16 vCPUs (AMD EPYC)."]}}